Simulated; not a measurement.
{"material": "Fd-3m ZnGa₂O₄(110) on F-43m AlAs(110)", "family": "junctions of semiconductors and insulators", "design": {"substrate": "AlAs", "film": "ZnGa2O4", "fit": 1}, "method": "One abrupt interface between two stoichiometric slabs in vacuum, at 0 K, with the film strained to the substrate. Indices are on the axes of each space group's standard setting. Each crystal was relaxed beforehand in r²SCAN+rVV10 in VASP. The learned potential PET-MAD ranked its faces and endings, and with D3 chose the arrangement, and but for magnetic metals and some other magnets set the film's thinning and inner displacements and each slab's far face, which DFT holds as they are. r²SCAN+rVV10 in our DFT code (PAW, 480 eV, dipole correction) relaxed up to 6 Å on each side of the interface, and the same atoms of each slab alone, for up to three pairs of endings. The values are those of the pair with the highest work of separation less the cost of its two cuts, which is the potential's less what the bare slabs gain in DFT. Band edges are those of the unstrained bulk crystals in HSE06, plus any spin–orbit shift from r²SCAN in VASP, lined up by the atoms' potentials in each slab's middle, and followed to the interface along any field there.", "check_against_measurements": {"summary": "The valence offsets were compared with published measurements on 103 pairs, whatever face was measured, and the conduction offsets on 40, many of them derived from measured gaps. They were 0.91 and 0.93 eV off (root mean square). Half of the valence offsets were within 0.38 eV, but 19 missed by over 1 eV, and the worst by 3.9 eV. Sorted afterwards, those with a face that is said to be made neutral by a partly filled plane, or with a warning of a field, did no better than predicting no change, and those with a gap of over 6 eV were about 1.2 eV off. The work and the dipole are unchecked. About a fifth of the library was added after this comparison: most of its magnets, ordered alloys and semimetals, every crystal of over 24 atoms, and those with Pr, Nd or a noble gas.", "properties": {"valence offset": {"bar": "missed, with a mean error in a change of 0.92 eV, against a bar of 0.35 and 1.76 for predicting no change", "least_change_taken_as_resolved": "0.95 eV"}, "conduction offset": {"bar": "missed, with a mean error in a change of 0.70 eV, against a bar of 0.35 and 1.42 for predicting no change", "least_change_taken_as_resolved": "0.95 eV"}}}, "known_limit": "Our DFT code often warns that a k-mesh, which is shifted off Γ, lacks the crystal's symmetry. For 107 bulk crystals with that warning, the HSE06 gaps were within 0.1 eV of VASP's. Its effect on the slabs is untested.", "warnings": ["Nothing tests how far the two crystals would react in time, or whether this interface could be grown. Other faces, endings or oxygen contents can give very different values."], "caution": "Some of these results are doubtful; see the notes after them.", "substrate": {"formula": "AlAs", "space_group": "F-43m", "lattice_lengths_A": [5.667, 5.667, 5.667], "face": "(110)", "cells_in_the_ending": 1, "outer_planes_before_relaxing": "AlAs, AlAs at 2.0 Å", "on_the_relaxed_bare_face": "each element's outermost atom lies at a depth of 0.0 Å for As and 0.7 Å for Al", "hse06_gap_eV": 1.98, "r2scan_rvv10_gap_without_spin_orbit_coupling_eV": 1.76, "spin_orbit_coupling_included": true, "bare_ionisation_energy_eV": 5.74, "bare_electron_affinity_eV": 3.76}, "film": {"formula": "ZnGa2O4", "space_group": "Fd-3m", "lattice_lengths_A": [8.322, 8.322, 8.322], "face": "(110)", "cells_in_the_ending": 1, "outer_planes_before_relaxing": "GaO₂, Zn₂Ga₂O₄ at 1.6 Å, Ga₂O₄ at 3.1 Å (the cut goes through a plane of Ga₂O₄, and leaves it partly filled, with GaO₂)", "on_the_relaxed_bare_face": "each element's outermost atom lies at a depth of 0.0 Å for O, 0.5 Å for Ga and 1.5 Å for Zn", "note": "The lattice lengths are the unstrained crystal's, and the bare levels the strained film's.", "hse06_gap_eV": 4.42, "r2scan_rvv10_gap_without_spin_orbit_coupling_eV": 3.2, "spin_orbit_coupling_included": true, "bare_ionisation_energy_eV": 8.59, "bare_electron_affinity_eV": 4.17}, "fit": "1 cell of ZnGa₂O₄(110) on 2 of AlAs(110), with [1-10] along [001], in 45.4 Å² and 134 atoms; the film is strained by −3.7% and −3.7% in the plane and +3.3% along its normal", "values": {"valence_offset_eV": -3.0, "conduction_offset_eV": -0.56, "work_of_separation_J_per_m2": 1.88, "shortest_distance_across_A": 1.79, "interface_dipole_eV": -0.15, "alignment": "staggered (type II), with the lower conduction edge in ZnGa₂O₄ and the higher valence edge in AlAs"}, "standard_errors": {}, "definitions": {"valence_offset_eV": "The film's valence edge less the substrate's.", "conduction_offset_eV": "The film's conduction edge less the substrate's.", "work_of_separation_J_per_m2": "The energy to part the interface into two relaxed slabs, with the film still strained.", "shortest_distance_across_A": "The shortest distance between an atom of the substrate and one of the film.", "interface_dipole_eV": "How far joining raises the film's levels against the substrate's, from where a common vacuum level puts them."}, "search": ["the learned potential PET-MAD, with D3's dispersion, relaxed 32 placings, and has a work of separation of 1.87 J/m² for this one", "AlAs ends, before relaxing and in one cell of its face, in AlAs, AlAs at 2.0 Å", "ZnGa₂O₄ ends, before relaxing and in one cell of its face, in GaO₂, Zn₂Ga₂O₄ at 1.6 Å, Ga₂O₄ at 3.1 Å (the cut goes through a plane of Ga₂O₄, and leaves it partly filled, with GaO₂)"], "other_endings": [], "bonding": "shortest distance across 1.79 Å (O–Al, the film's atom first); contacts within 1.17 times their covalent radii and 0.7 Å of both atoms' shortest: O–Al 6.6 per nm² at 1.79–1.86 Å, Ga–As 4.4 per nm² at 2.46–2.49 Å, Zn–As 2.2 per nm² at 2.72 Å", "structure": {"cell_A": [[0.0, 5.667, 0.0], [-8.015, 0.0, 0.0], [0.0, 0.0, 51.84]], "symbols": "Al As Al As Al As Al As Al As Al As Al As Al As Al As Al As Al As Al As Al As Al As Al As Al As Al As Al As O Ga O Zn Zn Ga Ga O O O O O O Ga Ga O O Zn Zn Ga Ga O O O O O O Ga Ga O O Zn Zn Ga Ga O O O O O O Ga Ga O O Zn Zn Ga Ga O O O O O O Ga Ga O O Zn Zn Ga Ga O O O O O O Ga Ga O O Zn Zn Ga Ga O O O O O O Ga Ga O O Zn Zn Ga Ga O O O O O Ga O", "substrate_atoms": 36, "positions_from_the_learned_potential_A": [[-4.01, 5.24, 7.19], [-2.01, 4.08, 6.51], [-2.0, 2.85, 8.63], [-4.01, 1.43, 8.75], [-4.01, 5.65, 10.75], [-2.0, 4.22, 10.71], [-2.0, 2.83, 12.73], [-4.01, 1.42, 12.73], [-4.01, 0.0, 14.74], [-2.0, 4.25, 14.74], [-2.0, 2.83, 16.74], [-4.01, 1.42, 16.74], [-3.99, 0.05, 18.82], [-2.04, 4.23, 18.78], [-2.03, 2.78, 20.8], [-4.02, 1.35, 20.94], [-4.04, 0.26, 23.32], [-2.12, 4.28, 22.76], [-0.0, 5.24, 7.19], [-6.01, 4.08, 6.51], [-6.01, 2.85, 8.63], [-0.0, 1.43, 8.75], [-8.01, 5.65, 10.75], [-6.01, 4.22, 10.71], [-6.01, 2.83, 12.73], [0.0, 1.42, 12.73], [0.0, 0.0, 14.74], [-6.01, 4.25, 14.74], [-6.01, 2.83, 16.74], [-8.01, 1.42, 16.74], [-0.01, 5.6, 18.66], [-5.98, 4.27, 18.71], [-5.95, 2.83, 20.69], [-7.99, 1.47, 20.5], [-0.19, 5.65, 22.37], [-6.12, 4.26, 22.66], [-5.78, 2.46, 45.33], [-7.45, 2.44, 44.85], [-1.31, 2.44, 44.88], [-4.59, 2.44, 43.85], [-6.57, 5.27, 43.25], [-1.62, 1.12, 43.44], [-1.62, 3.75, 43.44], [-7.66, 3.78, 43.47], [-3.43, 3.93, 43.47], [-7.65, 1.09, 43.49], [-3.43, 0.95, 43.48], [-1.39, 2.44, 42.05], [-1.55, 5.27, 42.24], [-3.53, 5.27, 42.12], [-7.5, 2.44, 41.93], [-5.59, 2.44, 41.87], [-5.42, 5.27, 41.81], [-0.6, 5.27, 40.5], [-2.48, 2.44, 40.44], [-5.47, 3.84, 40.48], [-5.47, 1.04, 40.48], [-3.55, 0.87, 40.49], [-7.44, 1.13, 40.46], [-3.55, 4.01, 40.49], [-7.44, 3.74, 40.46], [-5.42, 5.27, 39.12], [-5.56, 2.44, 39.12], [-7.5, 2.44, 38.97], [-3.49, 5.27, 38.97], [-1.56, 5.27, 38.81], [-1.42, 2.44, 38.81], [-4.56, 2.44, 37.45], [-6.42, 5.27, 37.45], [-1.49, 1.02, 37.45], [-1.49, 3.85, 37.45], [-7.55, 3.72, 37.45], [-3.43, 3.99, 37.45], [-7.56, 1.16, 37.45], [-3.43, 0.88, 37.45], [-1.42, 2.44, 36.08], [-1.56, 5.27, 36.08], [-3.49, 5.27, 35.93], [-7.5, 2.44, 35.93], [-5.56, 2.44, 35.77], [-5.42, 5.27, 35.77], [-0.56, 5.27, 34.41], [-2.42, 2.44, 34.41], [-5.49, 3.85, 34.41], [-5.49, 1.02, 34.41], [-3.55, 0.89, 34.41], [-7.44, 1.15, 34.41], [-3.55, 3.99, 34.41], [-7.44, 3.72, 34.41], [-5.42, 5.27, 33.04], [-5.56, 2.44, 33.04], [-7.5, 2.44, 32.89], [-3.49, 5.27, 32.89], [-1.56, 5.27, 32.73], [-1.42, 2.44, 32.73], [-4.56, 2.44, 31.37], [-6.42, 5.27, 31.37], [-1.49, 1.02, 31.37], [-1.49, 3.85, 31.37], [-7.55, 3.72, 31.37], [-3.43, 3.99, 31.37], [-7.56, 1.16, 31.37], [-3.43, 0.88, 31.37], [-1.42, 2.44, 30.0], [-1.56, 5.27, 30.0], [-3.49, 5.27, 29.85], [-7.5, 2.44, 29.85], [-5.56, 2.44, 29.7], [-5.42, 5.27, 29.7], [-0.59, 5.29, 28.3], [-2.39, 2.39, 28.33], [-5.49, 3.85, 28.36], [-5.51, 1.01, 28.33], [-3.52, 0.85, 28.25], [-7.47, 1.16, 28.38], [-3.52, 3.95, 28.38], [-7.46, 3.74, 28.32], [-5.4, 5.27, 26.98], [-5.54, 2.44, 27.01], [-7.53, 2.47, 26.88], [-3.49, 5.13, 26.86], [-1.59, 5.23, 26.53], [-1.51, 2.43, 26.52], [-4.4, 2.27, 25.43], [-6.36, 5.22, 25.26], [-1.31, 0.98, 25.25], [-1.66, 3.81, 25.16], [-7.59, 3.65, 25.31], [-3.59, 3.98, 25.39], [-7.49, 1.06, 25.64], [-3.09, 0.95, 24.73], [-0.52, 1.35, 23.48], [-6.98, 2.34, 23.95], [-5.45, 1.19, 24.09]], "relaxed_positions_A": [[-4.01, 5.24, 7.19], [-2.01, 4.08, 6.51], [-2.0, 2.85, 8.63], [-4.01, 1.43, 8.75], [-4.01, 5.65, 10.75], [-2.0, 4.22, 10.71], [-2.0, 2.83, 12.73], [-4.01, 1.42, 12.73], [-4.01, 0.0, 14.74], [-2.0, 4.25, 14.74], [-2.0, 2.83, 16.74], [-4.01, 1.42, 16.74], [-3.99, 0.06, 18.82], [-2.03, 4.24, 18.78], [-2.03, 2.8, 20.8], [-4.0, 1.36, 20.95], [-4.07, 0.29, 23.31], [-2.14, 4.3, 22.8], [-0.0, 5.24, 7.19], [-6.01, 4.08, 6.51], [-6.01, 2.85, 8.63], [-0.0, 1.43, 8.75], [-8.01, 5.65, 10.75], [-6.01, 4.22, 10.71], [-6.01, 2.83, 12.73], [0.0, 1.42, 12.73], [0.0, 0.0, 14.74], [-6.01, 4.25, 14.74], [-6.01, 2.83, 16.74], [-8.01, 1.42, 16.74], [-0.01, 5.62, 18.67], [-5.97, 4.28, 18.71], [-5.93, 2.85, 20.69], [-7.98, 1.5, 20.51], [-0.22, 5.7, 22.39], [-6.15, 4.3, 22.68], [-5.79, 2.43, 45.35], [-7.46, 2.41, 44.87], [-1.32, 2.41, 44.9], [-4.59, 2.41, 43.87], [-6.57, 5.24, 43.27], [-1.62, 1.09, 43.47], [-1.62, 3.72, 43.46], [-7.66, 3.75, 43.5], [-3.43, 3.9, 43.5], [-7.66, 1.06, 43.51], [-3.43, 0.91, 43.5], [-1.39, 2.4, 42.07], [-1.55, 5.24, 42.26], [-3.53, 5.24, 42.14], [-7.5, 2.41, 41.95], [-5.6, 2.41, 41.9], [-5.43, 5.24, 41.83], [-0.61, 5.24, 40.52], [-2.49, 2.41, 40.46], [-5.47, 3.81, 40.5], [-5.47, 1.01, 40.5], [-3.55, 0.83, 40.51], [-7.44, 1.1, 40.49], [-3.55, 3.98, 40.51], [-7.44, 3.71, 40.49], [-5.43, 5.24, 39.14], [-5.57, 2.41, 39.14], [-7.5, 2.41, 38.99], [-3.49, 5.24, 38.99], [-1.56, 5.24, 38.83], [-1.42, 2.41, 38.83], [-4.57, 2.4, 37.47], [-6.43, 5.24, 37.47], [-1.49, 0.99, 37.47], [-1.49, 3.82, 37.47], [-7.56, 3.69, 37.47], [-3.44, 3.95, 37.47], [-7.56, 1.13, 37.47], [-3.43, 0.85, 37.47], [-1.42, 2.41, 36.1], [-1.56, 5.24, 36.1], [-3.5, 5.24, 35.95], [-7.5, 2.41, 35.95], [-5.57, 2.41, 35.8], [-5.43, 5.24, 35.8], [-0.56, 5.24, 34.43], [-2.42, 2.41, 34.43], [-5.5, 3.82, 34.43], [-5.5, 0.99, 34.43], [-3.55, 0.86, 34.43], [-7.44, 1.12, 34.43], [-3.56, 3.96, 34.43], [-7.44, 3.69, 34.43], [-5.43, 5.24, 33.06], [-5.57, 2.41, 33.06], [-7.5, 2.41, 32.91], [-3.49, 5.24, 32.91], [-1.56, 5.24, 32.76], [-1.42, 2.41, 32.76], [-4.57, 2.4, 31.39], [-6.43, 5.24, 31.39], [-1.49, 0.99, 31.39], [-1.49, 3.82, 31.39], [-7.56, 3.69, 31.39], [-3.44, 3.95, 31.39], [-7.56, 1.13, 31.39], [-3.43, 0.85, 31.39], [-1.42, 2.41, 30.02], [-1.56, 5.24, 30.02], [-3.5, 5.24, 29.87], [-7.5, 2.41, 29.87], [-5.57, 2.41, 29.72], [-5.43, 5.24, 29.72], [-0.59, 5.25, 28.3], [-2.4, 2.37, 28.33], [-5.5, 3.81, 28.36], [-5.51, 0.98, 28.35], [-3.53, 0.82, 28.3], [-7.48, 1.12, 28.42], [-3.53, 3.92, 28.41], [-7.47, 3.7, 28.35], [-5.41, 5.23, 27.0], [-5.55, 2.4, 27.04], [-7.53, 2.41, 26.89], [-3.49, 5.11, 26.86], [-1.6, 5.19, 26.57], [-1.5, 2.39, 26.55], [-4.43, 2.24, 25.43], [-6.35, 5.19, 25.25], [-1.32, 0.93, 25.27], [-1.66, 3.77, 25.19], [-7.59, 3.6, 25.34], [-3.57, 3.9, 25.45], [-7.51, 0.97, 25.7], [-3.13, 0.87, 24.8], [-0.55, 1.38, 23.52], [-7.0, 2.37, 23.94], [-5.47, 1.22, 24.09]], "largest_force_eV_per_A": 0.07}, "notes_on_the_results": {"warnings": ["ZnGa₂O₄'s bare levels, and so the dipole, are those of its partly filled plane, and may be far from a real surface's. So may the line-up, where the crystals hardly bond.", "The joined cell has rearranged, moving an atom of O in ZnGa₂O₄ by 1.4 Å, and another search could end elsewhere."]}, "run_times": ["structure search with the learned potential PET-MAD and D3 (134 atoms): 594 s on 16 vCPUs (AMD EPYC).", "r²SCAN+rVV10 potentials and edges of a bulk crystal in our DFT code, 2 runs (2 to 14 atoms): 4 s each on 16 vCPUs (AMD EPYC).", "HSE06 band edges of a bulk crystal in our DFT code, 2 runs (2 to 14 atoms): 6 to 18 s each on 16 vCPUs (AMD EPYC, Intel Xeon).", "r²SCAN+rVV10 relaxation of a slab in our DFT code, 3 runs (36 to 134 atoms): 27 to 444 s each on 16 vCPUs (AMD EPYC).", "r²SCAN+rVV10 single point of a slab in our DFT code, 3 runs (36 to 134 atoms): 21 to 210 s each on 16 vCPUs (AMD EPYC)."]}